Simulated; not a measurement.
{"material": "amorphous Al₅₄Si₄₆ oxide", "family": "silicate, aluminate and oxynitride glasses", "design": {"Al": 54, "Mg": 0, "Sr": 0, "La": 0, "Y": 0, "Sc": 0, "Ta": 0, "Ti": 0, "nitrogen": 0}, "nominal_atomic_percent": {"Al": 19.78, "Si": 16.85, "O": 63.37}, "method": "One small cell of this glass, which a learned potential quenched from the melt. r²SCAN in the DFT code relaxed the atoms without spin, in a cell whose volume the potential had set, and HSE06 was run on the result. A gap lies between a cell's highest filled and lowest empty levels at Γ, so tail and defect states count. The formation energy is from the elements' crystals and O₂ and N₂ molecules, with no correction. The quench is many orders of magnitude faster than any real melt's, and the glass has no hydrogen or pores, so a deposited film may be denser or lighter. This composition may crystallise or unmix when it is really melted.", "check_against_measurements": "None of these values has been checked against measurements.", "atoms_in_the_cell": {"Al": 16, "O": 52, "Si": 14}, "shows_crystalline_order": false, "formation_energy_ev_per_atom": -2.992, "r2scan_gap_ev": 4.398, "hse06_gap_ev": 5.506, "relaxation": {"converged": true, "steps": 10, "energy_change_ev": -0.109, "largest_force_left_ev_per_angstrom": 0.033}, "structure_from_the_learned_potential": {"cubic_cell_side_angstrom": 10.274, "positions_angstrom": {"Al": [[4.222, 5.635, 8.373], [5.611, 3.401, 0.339], [9.544, 6.236, 5.324], [7.346, 0.778, 7.851], [1.12, 9.813, 4.552], [0.784, 9.253, 1.205], [9.048, 0.834, 2.794], [7.025, 1.342, 4.627], [1.952, 7.152, 6.32], [8.039, 8.842, 10.19], [3.424, 3.022, 8.372], [2.569, 4.769, 5.681], [4.364, 9.602, 4.929], [3.383, 3.739, 2.862], [2.254, 0.72, 9.948], [4.702, 2.455, 5.521]], "O": [[1.214, 8.391, 5.467], [4.57, 4.399, 1.613], [9.507, 2.889, 6.708], [8.843, 1.919, 4.209], [8.92, 5.923, 1.59], [0.506, 0.384, 10.183], [4.601, 6.351, 9.914], [5.782, 5.536, 4.722], [1.419, 8.342, 10.086], [3.24, 2.073, 2.527], [2.513, 6.88, 8.049], [0.521, 0.838, 5.563], [4.805, 10.154, 2.443], [0.099, 6.394, 8.852], [8.407, 4.902, 5.21], [5.234, 8.113, 4.928], [6.719, 9.505, 0.768], [9.016, 7.077, 6.739], [7.232, 0.533, 3.004], [3.122, 4.415, 7.325], [2.336, 2.354, 9.476], [8.026, 0.753, 6.146], [8.441, 0.161, 9.184], [1.93, 5.823, 0.256], [9.58, 2.66, 9.244], [8.937, 1.495, 1.234], [7.286, 4.285, 2.967], [8.012, 7.476, 9.166], [5.86, 10.248, 7.817], [4.745, 3.874, 9.143], [2.391, 10.201, 1.331], [2.842, 10.072, 3.958], [8.438, 4.915, 8.191], [3.626, 9.625, 6.496], [6.3, 6.398, 1.706], [5.288, 0.879, 4.909], [7.289, 2.497, 8.091], [0.208, 10.041, 2.96], [5.237, 6.36, 7.15], [9.275, 8.523, 1.274], [3.534, 3.569, 4.719], [3.362, 6.37, 5.425], [3.507, 0.013, 9.028], [3.609, 6.834, 2.033], [0.968, 7.322, 2.221], [5.805, 1.782, 0.959], [4.122, 1.872, 7.136], [9.245, 7.219, 3.868], [2.064, 4.869, 2.769], [6.384, 3.041, 5.063], [0.998, 5.653, 5.727], [7.121, 4.256, 0.403]], "Si": [[9.561, 7.213, 2.317], [9.436, 1.628, 5.732], [7.03, 4.523, 4.541], [4.792, 6.071, 1.188], [1.502, 6.931, 9.375], [8.88, 6.499, 8.221], [4.288, 0.207, 7.664], [6.163, 0.397, 1.682], [7.447, 5.207, 1.635], [9.428, 1.273, 10.016], [3.313, 0.488, 2.526], [5.009, 6.679, 5.599], [8.66, 3.342, 8.067], [2.117, 6.18, 1.834]]}}, "structure_relaxed_by_dft": {"cubic_cell_side_angstrom": 10.274, "positions_angstrom": {"Al": [[4.56, 5.473, 8.395], [5.659, 3.352, 0.384], [9.577, 6.231, 5.329], [7.3, 0.754, 7.868], [1.102, 9.843, 4.523], [0.75, 9.271, 1.193], [9.014, 0.861, 2.797], [7.01, 1.349, 4.661], [1.929, 7.229, 6.271], [8.011, 8.798, 10.194], [3.449, 3.017, 8.397], [2.633, 4.835, 5.734], [4.369, 9.603, 4.897], [3.376, 3.754, 2.832], [2.222, 0.734, 9.934], [4.677, 2.473, 5.53]], "O": [[1.144, 8.363, 5.319], [4.606, 4.386, 1.61], [9.483, 2.873, 6.739], [8.816, 1.918, 4.233], [8.946, 5.88, 1.569], [0.469, 0.458, 10.237], [4.732, 6.292, 9.908], [5.799, 5.568, 4.7], [1.319, 8.405, 10.045], [3.268, 2.074, 2.526], [2.309, 7.058, 7.968], [0.498, 0.83, 5.579], [4.796, 10.119, 2.477], [0.011, 6.327, 9.01], [8.406, 4.916, 5.234], [5.301, 8.152, 4.944], [6.698, 9.453, 0.798], [9.115, 7.064, 6.776], [7.215, 0.514, 3.046], [3.252, 4.458, 7.367], [2.38, 2.385, 9.538], [8.0, 0.75, 6.163], [8.406, 0.154, 9.207], [2.025, 5.915, 0.179], [9.534, 2.674, 9.266], [8.808, 1.494, 1.238], [7.303, 4.262, 2.98], [7.946, 7.468, 9.135], [5.808, 10.239, 7.812], [4.854, 3.779, 9.138], [2.397, 10.203, 1.315], [2.828, 10.099, 3.947], [8.355, 4.913, 8.161], [3.585, 9.602, 6.446], [6.346, 6.38, 1.744], [5.274, 0.897, 4.927], [7.252, 2.473, 8.099], [0.197, 10.101, 2.938], [5.37, 6.359, 7.144], [9.259, 8.497, 1.28], [3.523, 3.609, 4.715], [3.406, 6.434, 5.462], [3.427, 10.263, 8.98], [3.656, 6.829, 2.012], [0.984, 7.32, 2.176], [5.802, 1.728, 0.974], [4.065, 1.866, 7.122], [9.253, 7.166, 3.841], [2.063, 4.876, 2.672], [6.373, 3.059, 5.089], [1.043, 5.648, 5.711], [7.147, 4.23, 0.421]], "Si": [[9.581, 7.176, 2.296], [9.413, 1.616, 5.751], [7.04, 4.54, 4.551], [4.85, 6.065, 1.199], [1.437, 6.985, 9.331], [8.872, 6.48, 8.246], [4.23, 0.175, 7.636], [6.162, 0.348, 1.716], [7.478, 5.182, 1.649], [9.366, 1.288, 10.04], [3.311, 0.492, 2.515], [5.057, 6.71, 5.606], [8.612, 3.343, 8.082], [2.154, 6.205, 1.762]]}}, "run_times": ["a learned potential's quench at 7 K/ps in LAMMPS, 4 melts to a run, 4 runs (396 to 404 atoms): 3,331 to 4,284 s each on 4 vCPUs (AMD EPYC, Intel Xeon).", "a learned potential's quench of 6 small cells in LAMMPS (82 atoms): 185 s on 4 vCPUs (Intel Xeon).", "r²SCAN relaxation, 6 runs (79 to 82 atoms): 11 to 71 s each on 16 vCPUs (AMD EPYC).", "r²SCAN single point, 6 runs (79 to 82 atoms): 5 to 10 s each on 16 vCPUs (AMD EPYC).", "HSE06 single point, 6 runs (79 to 82 atoms): 19 to 27 s each on 16 vCPUs (AMD EPYC)."]}